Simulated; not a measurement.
{"property": "nucleation of a metal on a surface: a small cluster, flat against heaped", "metal": "Ag", "atoms": 2, "substrate": "bare Ge(100), with buckled dimers (p(2×2))", "series": ["Ag clusters on bare Ge(100), with buckled dimers (p(2×2)), by the number of atoms", "Clusters of 2 atoms on bare Ge(100), with buckled dimers (p(2×2)), by the metal", "Clusters of 2 Ag atoms, by the substrate"], "slab": "The slab was cut from the bulk crystal, with 7 atomic layers and an H-capped back. The lowest 2 layers and their H are held. Its cell has 72 atoms. The p(2×2) buckling stands in for the real face's closely related c(4×2).", "method": "Plane-wave PAW DFT, with a dipole correction, a 2×2 k-mesh shifted off Γ and 0.03 eV of Gaussian smearing, from which the energies are extrapolated to none. r²SCAN+rVV10 (cutoff 510 eV) chose the structures. PBEsol (510 eV) and rev-vdW-DF2 (510 eV) relaxed those again wherever they give a value, with no wider search. All are on r²SCAN+rVV10's lattice. HSE06+D3(BJ) (510 eV) gives single points on r²SCAN+rVV10's structures. In the DFT code each final energy had a search for lower electronic states with collinear spins, which doesn't try every magnetic order. There is no spin–orbit, zero-point or thermal term, and no vibrations were calculated. The free atom is in each method's lowest state, which needn't be the real atom's.", "search": "The learned potentials PET-MAD-S v1.6.0 and PET-OMat-S v1.0.0 (with D3) and a third one relaxed 350 random, grown and altered starts, and any that split or came within 4.3 Å of its periodic image was dropped. r²SCAN+rVV10 at 450 eV on a 1×1 k-mesh shifted off Γ began to relax 10 of their low structures, and went on with 4, of which 2 had the full settings. A potential also chose some of the relaxations' steps, but every structure here ends on DFT's own forces (at most 0.06 eV/Å, or 0.08 in the other relaxed methods). In PBEsol and rev-vdW-DF2 the lone adatom is a lower one, at another site or spin than the one that is printed, from a separate search for its diffusion in the same cell. The clusters had no such search, so that is left out of the agreement on the binding's sign.", "definitions": "A cluster is heaped if an atom sits on top of others, or stands over 1.2 Å above one and clearly further from the slab, so an upright one counts. Any other is called flat, and can be tilted, puckered or even three-dimensional. Either may be a saddle. One under which a bond of the slab has parted counts apart, as reacted. Reactions, alloying and defects weren't searched for. But for their difference, the energies are of the lower of flat and heaped, and a positive binding is a gain.", "known_errors": "This method missed our own marks against measurements. In r²SCAN+rVV10, dimers' binding on metals had a median error of 47% (0.09 eV; always guessing the measured median gives 34%), too strong in 6 of 14, with the right sign in 10 of 11 changes over 0.1 eV. Lone atoms' binding, nearly all on metals, had a median error of 26% (0.53 eV; always guessing the measured median gives 15%), too strong in 21 of 26, with the right sign in 48 of 62 changes over 0.1 eV. Whether the flat cluster of six is the lower gave the observed wetting in 50 of 59 pairs, and wrongly said 'wets' in 9 and 'does not wet' in 0, while guessing that metals alone are wetted gets 50. No nitride, silica or passivated face was among these. A search of twice the effort from another seed, on 25 random pairs of this sort, ended over 0.1 eV lower for 8 of 129 structures and as much higher for 1 (by at most 1.2 eV, or 11% of that one's binding against free atoms). It found 6 forms that the first hadn't, and missed 3. With a denser mesh (and a metal one layer thicker) or a wider sheet, the binding per atom of 12 clusters of four against free atoms moved by at most 0.09 eV (2%). Heaped less flat moved by at most 0.11 eV (10% of its mean size), but for one case whose new search missed the lowest heap, by 2.0 eV.", "doubts": ["Some of these results are doubtful; see the notes after them."], "note": "Its heaped form reaches 1.2 Å deeper than the flat one, into the surface or a hollow of it, and so isn't a mound on top.", "energies_eV": {"heaped less flat, for the whole cluster (positive if flat is lower)": {"r²SCAN+rVV10": 0.69, "PBEsol": 0.59, "rev-vdW-DF2": 0.49, "HSE06+D3(BJ)": 0.63}, "binding per atom, against lone adatoms": {"r²SCAN+rVV10": 0.23, "PBEsol": 0.14, "rev-vdW-DF2": 0.1, "HSE06+D3(BJ)": 0.29}, "binding of the last atom, against a lone adatom": {"r²SCAN+rVV10": 0.47, "PBEsol": 0.29, "rev-vdW-DF2": 0.2, "HSE06+D3(BJ)": 0.57}, "energy per atom over the bulk metal": {"r²SCAN+rVV10": 0.62, "PBEsol": 0.61, "rev-vdW-DF2": 0.55}, "binding per atom, against free atoms": {"r²SCAN+rVV10": 2.55, "PBEsol": 2.48, "rev-vdW-DF2": 2.22, "HSE06+D3(BJ)": 2.37}}, "agreement_on_the_sign": {"heaped less flat, for the whole cluster (positive if flat is lower)": "all 4 methods agree", "binding per atom, against lone adatoms": "all 2 methods agree"}, "structures_in_r²SCAN+rVV10": {"surface_cell_ang": [[11.31, 0.0], [0.0, 11.31]], "flat": {"shape": "a line", "raised_atoms": 0, "distances_between_neighbours_ang": [2.74], "each_atom's_nearest_in_the_slab_ang": ["Ge 2.57, Ge 2.62", "Ge 2.63, Ge 2.64"], "heights_over_the_clean_slab's_highest_atom_but_H_ang": [1.28, 0.56], "largest_move_of_a_slab_atom_but_H_ang": 0.63, "bader_charge_e": 0.15, "atoms'_Hirshfeld_moments_muB": [0.0, 0.0], "moment_of_the_cell_muB": 0.0, "highest_filled_and_lowest_empty_level_on_the_mesh_from_the_vacuum_eV": [-4.8, -4.28], "binding_within_the_cluster_lifted_off_and_frozen_eV": 1.65, "binding_of_that_frozen_cluster_to_the_slab_eV": 3.44, "distance_to_its_periodic_image_ang": 8.7, "atoms_from_its_middle_ang": ["Ag 0.05 1.32 0.36", "Ag -0.05 -1.32 -0.36"], "nearest_slab_atoms_ang": ["Ge 0.89 3.24 -1.14", "Ge -1.78 0.44 -1.29", "Ge 1.73 -3.14 -1.03", "Ge -0.09 1.53 -2.72"]}, "heaped": {"shape": "a line", "raised_atoms": 1, "distances_between_neighbours_ang": [2.71], "each_atom's_nearest_in_the_slab_ang": ["Ge 2.47", "Ge 2.69, Ge 2.94, Ge 3.03, Ge 3.05, Ge 3.08"], "heights_over_the_clean_slab's_highest_atom_but_H_ang": [1.6, -0.65], "largest_move_of_a_slab_atom_but_H_ang": 0.99, "bader_charge_e": 0.13, "atoms'_Hirshfeld_moments_muB": [0.0, 0.0], "moment_of_the_cell_muB": 0.0, "highest_filled_and_lowest_empty_level_on_the_mesh_from_the_vacuum_eV": [-4.56, -4.17], "binding_within_the_cluster_lifted_off_and_frozen_eV": 1.68, "binding_of_that_frozen_cluster_to_the_slab_eV": 2.72, "distance_to_its_periodic_image_ang": 10.5, "atoms_from_its_middle_ang": ["Ag -0.57 0.50 1.13", "Ag 0.57 -0.50 -1.13"], "nearest_slab_atoms_ang": ["Ge -1.62 1.58 -0.84", "Ge 2.41 -2.45 -1.26", "Ge 3.35 -0.29 -2.08", "Ge 0.26 -3.38 -2.08", "Ge 1.78 1.06 -3.49", "Ge -1.10 -1.82 -3.48", "Ge 0.25 2.50 -2.19", "Ge -2.54 -0.29 -2.18"]}}, "states_in_HSE06+D3(BJ)": {"flat": {"moment_of_the_cell_muB": 0.0, "highest_filled_and_lowest_empty_level_on_the_mesh_from_the_vacuum_eV": [-4.88, -4.02]}, "heaped": {"moment_of_the_cell_muB": 0.0, "highest_filled_and_lowest_empty_level_on_the_mesh_from_the_vacuum_eV": [-4.64, -3.94]}, "clean slab": {"band_edges_from_the_vacuum_on_a_2x2_mesh_through_Gamma_eV": [-5.05, -4.41]}, "D3's_part_of_heaped_less_flat_which_can_jump_with_coordination_eV": -0.08}, "lone_adatom": {"binding_against_the_free_atom_eV": {"r²SCAN+rVV10": 2.31, "PBEsol": 2.33, "rev-vdW-DF2": 2.12, "HSE06+D3(BJ)": 2.08}, "in_r²SCAN+rVV10": {"each_atom's_nearest_in_the_slab_ang": ["Ge 2.53, Ge 2.59"], "heights_over_the_clean_slab's_highest_atom_but_H_ang": [0.7], "largest_move_of_a_slab_atom_but_H_ang": 0.87, "bader_charge_e": 0.09, "atoms'_Hirshfeld_moments_muB": [0.0], "moment_of_the_cell_muB": 1.0, "highest_filled_and_lowest_empty_level_on_the_mesh_from_the_vacuum_eV": [-4.9, -4.43]}}, "free_atom's_unpaired_electrons": {"r²SCAN+rVV10": 1.0, "PBEsol": 1.0, "rev-vdW-DF2": 1.0, "HSE06+D3(BJ)": 1.0}, "bulk_metal_cohesive_energy_eV": {"r²SCAN+rVV10": 3.17, "PBEsol": 3.09, "rev-vdW-DF2": 2.77}, "clean_slab_in_r²SCAN+rVV10": {"band_edges_from_the_vacuum_on_a_2x2_mesh_through_Gamma_eV": [-4.95, -4.65]}, "notes_on_the_results": {"doubts": ["Under the lone adatom, a slab atom over 4.5 Å away moved by 0.5 Å, so its energy may include a change of the surface itself.", "An atom of the heaped cluster lies 0.7 Å below the slab's highest atom but H, and so in the surface or a hollow of it."]}, "run_times": ["relaxations with a learned potential, and not DFT, 5 runs (73 to 74 atoms): 1 to 13 s each on one shared H100.", "search for a cluster's structures on the learned potential PET-MAD-S v1.6.0, 2 runs (73 to 74 atoms): 100 to 405 s each on 8 vCPUs (AMD EPYC, Intel Xeon).", "search for a cluster's structures on the learned potential PET-OMat-S v1.0.0, 2 runs (73 to 74 atoms): 84 to 255 s each on 8 vCPUs (AMD EPYC, Intel Xeon).", "r²SCAN+rVV10 points of a first look at a cluster, in the DFT code, 9 runs (73 to 74 atoms): 99 to 239 s each on 8 vCPUs (AMD EPYC, AMD EPYC 9755, Intel Xeon).", "r²SCAN+rVV10 points of a first look at a cluster (first steps chosen on PET-MAD-S v1.6.0, corrected to them), in the DFT code, 2 runs (73 to 74 atoms): 208 to 234 s each on 8 vCPUs (AMD EPYC 9755, Intel Xeon).", "r²SCAN+rVV10 points of a first look at a cluster (first steps chosen on PET-OMat-S v1.0.0, corrected to them), in the DFT code, 7 runs (73 to 74 atoms): 120 to 351 s each on 8 vCPUs (AMD EPYC 9755, Intel Xeon).", "r²SCAN+rVV10 points that relax a cluster (first steps chosen on PET-OMat-S v1.0.0, corrected to them), in the DFT code, 5 runs (73 to 74 atoms): 69 to 327 s each on 8 vCPUs (AMD EPYC, AMD EPYC 9755, Intel Xeon).", "r²SCAN+rVV10 points that relax a cluster, in the DFT code, 2 runs (73 to 74 atoms): 25 to 69 s each on 8 vCPUs (AMD EPYC, AMD EPYC 9755).", "r²SCAN+rVV10 points that relax a cluster, with the search for lower states, in the DFT code (74 atoms): 986 s on 16 vCPUs (Intel Xeon).", "r²SCAN+rVV10 points that relax a cluster, with the search for lower states (first steps chosen on PET-OMat-S v1.0.0, corrected to them), in the DFT code, 2 runs (73 to 74 atoms): 443 to 468 s each on 16 vCPUs (Intel Xeon 6975P-C).", "PBEsol points that relax a cluster, with the search for lower states, in the DFT code (74 atoms): 154 s on 16 vCPUs (AMD EPYC).", "rev-vdW-DF2 points that relax a cluster, with the search for lower states, in the DFT code (74 atoms): 195 s on 16 vCPUs (Intel Xeon).", "HSE06+D3(BJ) single point of a cluster on its slab, with the search for lower states, in the DFT code, 3 runs (73 to 74 atoms): 872 to 1,412 s each on 32 vCPUs (AMD EPYC 9755, Intel Xeon).", "r²SCAN+rVV10 single points of a cluster lifted off its slab, with the search for lower states, in the DFT code, 2 runs (2 atoms): 41 to 45 s each on 8 vCPUs (AMD EPYC 9755).", "PBEsol points that relax a cluster, with the search for lower states (first steps chosen on PET-OMat-S v1.0.0, corrected to them), in the DFT code, 2 runs (73 to 74 atoms): 221 to 1,127 s each on 16 vCPUs (AMD EPYC, Intel Xeon 6975P-C).", "rev-vdW-DF2 points that relax a cluster, with the search for lower states (first steps chosen on PET-OMat-S v1.0.0, corrected to them), in the DFT code, 2 runs (73 to 74 atoms): 232 to 490 s each on 16 vCPUs (AMD EPYC).", "r²SCAN+rVV10 relaxation of a clean slab (72 atoms): 172 s on 16 vCPUs (AMD EPYC).", "test of whether clusters break a slab's bonds, on the learned potential PET-MAD-S v1.6.0 (76 atoms): 76 s on 4 vCPUs (Intel Xeon).", "test of whether clusters break a slab's bonds, on the learned potential PET-OMat-S v1.0.0 (76 atoms): 67 s on 4 vCPUs (Intel Xeon).", "drawing of a cluster's random starts, 14 runs (73 to 78 atoms): 2 to 4 s each on 4 vCPUs (AMD EPYC, Intel Xeon).", "r²SCAN+rVV10 points that relax a cluster (first steps chosen on PET-MAD-S v1.6.0, corrected to them), in the DFT code (73 atoms): 80 s on 8 vCPUs (Intel Xeon).", "PBEsol relaxation of a clean slab, 2 runs (72 atoms): 30 to 645 s each on 16 vCPUs (AMD EPYC, Intel Xeon).", "rev-vdW-DF2 relaxation of a clean slab, 2 runs (72 atoms): 38 to 236 s each on 16 vCPUs (AMD EPYC).", "r²SCAN+rVV10 single point of a clean slab, with the search for lower states, in the DFT code (72 atoms): 139 s on 16 vCPUs (AMD EPYC).", "r²SCAN+rVV10 states of a free atom in the DFT code (1 atoms): 31 s on 8 vCPUs (AMD EPYC).", "r²SCAN+rVV10 relaxation of a bulk metal in the DFT code (1 atoms): 9 s on 8 vCPUs (AMD EPYC).", "r²SCAN+rVV10 single point of a clean slab, for its band edges, in the DFT code (72 atoms): 9 s on one H200.", "PBEsol single point of a clean slab, with the search for lower states, in the DFT code (72 atoms): 320 s on 16 vCPUs (Intel Xeon).", "PBEsol states of a free atom in the DFT code (1 atoms): 12 s on 8 vCPUs (AMD EPYC).", "PBEsol relaxation of a bulk metal in the DFT code (1 atoms): 8 s on 8 vCPUs (AMD EPYC).", "rev-vdW-DF2 single point of a clean slab, with the search for lower states, in the DFT code (72 atoms): 114 s on 16 vCPUs (AMD EPYC).", "rev-vdW-DF2 states of a free atom in the DFT code (1 atoms): 23 s on 8 vCPUs (AMD EPYC).", "rev-vdW-DF2 relaxation of a bulk metal in the DFT code (1 atoms): 9 s on 8 vCPUs (AMD EPYC).", "HSE06+D3(BJ) single point of a clean slab, with the search for lower states, in the DFT code (72 atoms): 42 s on one H200.", "HSE06+D3(BJ) states of a free atom in the DFT code (1 atoms): 24 s on 8 vCPUs (AMD EPYC).", "HSE06+D3(BJ) single point of a clean slab, for its band edges, in the DFT code (72 atoms): 19 s on one H200."]}